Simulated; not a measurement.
{"series": "Pairs of As on a site of Si with a defect on a site of C in 4H-SiC, at the charge 0", "what_changes": "the partner", "about": "These values are gathered from the members' own records, and the series may have further members that aren't given here. A pair of members is compared in the methods that have both. The methods disagree on it if two put it in opposite orders, each by more than any stated margin, and it's otherwise too close to tell if one is within that margin. Signs are counted likewise. A percentage is null where the mean size is within the margin. Agreement between methods doesn't show that they're right.", "quantities": [{"quantity": "the relaxation volume, in Å³", "methods_and_checks": ["Plane-wave PAW DFT, from supercells' stresses, with each method on its own lattice. Against measurements, and as a share of their mean size, HSE06 missed the volumes of 12 dopants in Si, Ge, GaAs and diamond by 20% on average, the pressure shifts of 16 levels in Si, Ge, GaAs and InP by 19%, and the traceless dipoles of 6 defects in Si and diamond by 26%, with every clear sign right. Most of those levels' shifts are largely the band's own. No other host was checked, and so no oxide or nitride."], "members": [{"member": "B on a site of C", "HSE06": 6.7, "DD-r²SCAN": 6.7, "r²SCAN": 6.9}, {"member": "Cl on a site of C", "HSE06": 16.7, "DD-r²SCAN": 16.7, "r²SCAN": 17.0}, {"member": "F on a site of C", "HSE06": 8.8, "DD-r²SCAN": 8.8, "r²SCAN": 9.2}, {"member": "N on a site of C", "HSE06": 5.2, "DD-r²SCAN": 5.4, "r²SCAN": 5.5}, {"member": "a vacancy of C", "HSE06": 1.1, "DD-r²SCAN": 1.4, "r²SCAN": 1.6}], "agreement": {"margin": 0.7, "all methods": {"on_each_member's_sign": {"agree": 5, "disagree": 0}, "on_each_pair's_order": {"agree": 10, "disagree": 0}}, "DD-r²SCAN against HSE06": {"on_each_member's_sign": {"agree": 5, "disagree": 0}, "on_each_pair's_order": {"agree": 10, "disagree": 0}, "mean_difference": 0.1, "mean_absolute_difference_as_percent_of_the_mean_size": 1.3, "mean_absolute_difference_in_changes_between_members_as_percent_of_their_mean_size": 2.3}, "r²SCAN against HSE06": {"on_each_member's_sign": {"agree": 5, "disagree": 0}, "on_each_pair's_order": {"agree": 10, "disagree": 0}, "mean_difference": 0.34, "mean_absolute_difference_as_percent_of_the_mean_size": 4.4, "mean_absolute_difference_in_changes_between_members_as_percent_of_their_mean_size": 2.0}}}]}